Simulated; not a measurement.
{"formula": "Hf10Ge7", "space_group": "P-31m", "property": "Bader charges", "method": {"name": "r²SCAN, with Bader's analysis of the density", "program": "our DFT code", "known_error": "In our tests on over 100 crystals, our DFT code's and VASP's mean charges of an element differed by 0.01 e in the median, and by about 0.3 e at most, in perchlorates, where our DFT code's match a calculation with all the electrons."}, "notes": ["Sites are numbered by element in the order of the structure's list, and are given only where an element's atoms differ by 0.05 e or more.", "A Bader charge is not an oxidation state: in a salt it's usually smaller, and in an alloy it also counts how the atoms share the space.", "Our own script averages the atoms' charges, and gives any maximum of the density on a bond between two like atoms of a non-metal or metalloid to those atoms.", "Electrons between the atoms, as in an electride, count as an atom's unless the density has a maximum there.", "The values leave out spin–orbit coupling."], "structure": {"cell": {"a": 8.076, "c": 5.641}, "sites": [["Hf", "2c", "1/3", "2/3", 0], ["Hf", "2d", "1/3", "2/3", 0.5], ["Hf", "6k", 0.2632, 0, 0.2628], ["Ge", "1a", 0, 0, 0], ["Ge", "6k", 0.3901, 0, 0.7532]], "relaxed_in": "r²SCAN", "starting_structure": "a guess, made by putting other elements into a known structure and scaling its cell"}, "values": {"mean_charges_e": {"Hf": 1.22, "Ge": -1.74}, "charges_of_unlike_sites_e": {"Hf1": 1.04, "Hf2": 1.06, "Hf3": 1.33}, "mean_basin_volumes_Å3": {"Hf": 15.7, "Ge": 23.0}}, "ground_state": {"method": "r²SCAN", "program": "our DFT code", "energy_above_hull_meV_per_atom": 26, "magnetic_order": "none"}, "run_times": {"this_property": ["Our DFT code, r²SCAN single point with Bader charges (17 atoms, 324 k-points): 32 s on 16 vCPUs (AMD EPYC)."]}}